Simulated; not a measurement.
{"formula": "TiZnSb", "space_group": "P4/nmm", "property": "plasma frequency and Fermi velocity", "method": {"name": "r²SCAN", "program": "The DFT code and BoltzTraP2 26.3.1", "known_error": "In our tests on 28 metals, its plasma frequencies missed the measured ones by 13% in the median and were mostly too high, most of all in the magnets Fe and FeSn, at 1.7 and 2.6 times the measured."}, "notes": ["BoltzTraP2 interpolated the bands from 168 irreducible k-points. The sums over the Fermi surface are at 300 K, without spin–orbit coupling. The plasma frequency is Drude's, unscreened. All electrons are taken to have one mean free path λ, which isn't calculated. Correlations that make electrons heavier are left out.", "These are the figures of the magnetic order that is given, and can change much with that order."], "caution": "The crystal's structure or ground state is in some doubt; see the notes after the results.", "structure": {"origin_choice": 2, "cell": {"a": 4.165, "c": 6.6}, "sites": [["Ti", "2a", 0.75, 0.25, 0], ["Zn", "2c", 0.25, 0.25, 0.2889], ["Sb", "2c", 0.25, 0.25, 0.7012]], "relaxed_in": "r²SCAN", "starting_structure": "a guess, made by putting other elements into another crystal's structure, and relaxing or resizing it with learned potentials"}, "values": {"plasma_frequency_eV": 2.8, "rms_fermi_velocity_1e5_m_per_s": 3.81, "resistivity_times_mean_free_path_1e-16_ohm_m2": 25.3, "lowest_plasma_frequency_eV": 2.54, "highest_plasma_frequency_eV": 2.93, "resistivity_times_mean_free_path_along_best_axis_1e-16_ohm_m2": 23.4, "resistivity_times_mean_free_path_along_worst_axis_1e-16_ohm_m2": 30.3, "spin_polarisation_of_current_percent": -15}, "ground_state": {"method": "r²SCAN", "program": "dft", "energy_above_hull_meV_per_atom": 0, "magnetic_order": "ferromagnetic", "kind_of_order_is_decided_in_this_method": false}, "notes_on_the_results": {"notes": ["The plasma frequency is 2.93 eV in the ab plane and 2.54 along c, with a root mean square of 2.80.", "The resistivity times λ is 23.4 × 10⁻¹⁶ Ω m² in the ab plane and 30.3 along c, with a harmonic mean of 25.3.", "The mean plasma frequency is 1.83 eV for the majority spin and 2.13 eV for the minority spin, which add in squares. In these sums the two spins have 0.11 and 0.28 states per eV and atom, with root-mean-square velocities of 4.65 and 3.42 × 10⁵ m/s. With one relaxation time, the current's spin polarisation is 15%, in favour of the minority spin.", "The remaining notes are on the crystal's structure and ground state.", "The magnetic order is undecided, since the lowest states are too close to rank with confidence. DFT often gives a metal weak moments that the real one lacks, so this one's may not be real."]}, "run_times": {"this_property": ["r²SCAN single point with band energies (6 atoms, 720 k-points, bands at 75 k-points, spin-polarised): 28 s on 4 vCPUs (AMD EPYC).", "r²SCAN single point with band energies, 2 runs (6 atoms, 720 k-points, spin-polarised): 10 s (bands at 168 k-points) and 13 s (bands at 320 k-points) on 16 vCPUs (AMD EPYC).", "BoltzTraP2, band interpolation and Boltzmann transport, 2 runs (6 atoms, 8 bands): 5 s (75 irreducible k-points) and 5 s (168 irreducible k-points) on 4 vCPUs (AMD EPYC).", "Together these used 8.7 vCPU-minutes."]}}